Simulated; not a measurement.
{"reaction": "Ru(acac)2(CO) + SiH2Cl2 → RuH(SiHCl2)(acac)2(CO)", "what": "Oxidative addition in the gas: the metal inserts into the Si–H bond of SiH2Cl2.", "abbreviations": {"acac": "acetylacetonate, C5H7O2"}, "about": "One reaction of two uncharged molecules in the gas. The first is a precursor for atomic layer or chemical vapour deposition, a fragment of one or the product of its earlier exchanges, and the other a co-reactant, etchant, by-product or radical that it may meet. Such reactions run where doses overlap, and are only analogues of those on a surface. The reaction was listed by rule, so the same pair may react faster in another way, and its molecules may never have been made. Each is taken as a monomer, though some, such as BH3 and many of Al's, dimerise. Formulas show which atoms are joined, and no multiple bonds.", "method": {"program": "PySCF 2.15.1, in Gaussian basis sets with density fitting. Elements beyond Kr have scalar-relativistic core potentials, and lighter ones no relativity.", "search": "The learned potential OrbMol-v2 searched each molecule's shapes, conformers and spins. It sought the path from random guesses with the bonds half made, and by drawing the free molecules together, and followed each saddle down on both sides. Isomers of one complex are taken to interconvert freely.", "structures": "The lowest few forms of each molecule and the lowest path's saddles were relaxed in ωB97X-D3(BJ), in def2-TZVP with def2-SVP on C and H. So were that path's intermediates, and the reactants' complex and the deepest one where the potential binds them by over 34 kJ/mol, in one whole spin. That functional also gave the harmonic vibrations (by finite differences), the dipoles, the Mayer bond orders and the Hirshfeld charges, whose free atoms are spherical, spin-restricted Hartree–Fock ones. A structure that is marked as repeated is ωB97X-V's instead, as are its vibrations.", "energies": "Single points on those structures in def2-TZVPD, with no counterpoise correction. ωB97M-V is the main method, and each molecule has the spin that is lowest in it. Open shells are unrestricted, and so is a singlet saddle, pair's complex or molecule with a partly filled d shell, where ωB97X-D3(BJ) finds that lower. Those states were tested for stability only in that functional, from which the others start. The d⁰ molecules of Cr, Ru and Os were tested too, unless a doubt says otherwise, but are taken as open shells only where all four functionals prefer that by 8 kJ/mol or more, since exact exchange favours it. Other singlet molecules are restricted and untested. r²SCAN has no exact exchange, and usually puts barriers too low. Spin–orbit coupling is left out, but for the levels of free O, OH and halogen atoms, which are from separate first-order PBE0 runs in our DFT code.", "thermal_terms": "Ideal gases at 1 bar, of rigid rotors with unscaled harmonic vibrations, each in one conformer. The entropy of modes under about 100 cm⁻¹ is damped by Grimme's formula. All the methods share these terms.", "rates": "Transition-state theory from the free reactants over each saddle, with Eckart's tunnelling. That is in series with their meeting, as hard spheres 5 Å across, and with the products' parting, by detailed balance with such a meeting (or for a single product, with its falling apart at kT/h). They're forward rates, in the limit of high pressure, with any complex in a steady state. An error of 10 kJ/mol changes one eightfold at 300 °C. The shared entropies' error can be tenfold too, and isn't in the spread."}, "known_errors": ["Against measurements on small molecules, ωB97M-V missed three of our five marks. Its reaction enthalpies are off by 7 kJ/mol on average (8%) in 27 cases with no transition metal, which passed, and by 20 (24%) in 14 with one, which missed. Its 16 rates of abstraction are off threefold on average, which passed. Its 12 other rates are off twentyfold, and their changes between like cases by 106%, which missed. The worst are its only two of transition metals: Ti(NMe2)4 with NH3 is ten million times too slow, for no known reason, and Fe(CO)4 with H2, which changes spin, 20,000 times too fast. Its 20 activation energies are off by 7 kJ/mol (42%), which missed. In that order CCSD(T), which lacks that Ti case, is off by 6%, 16%, elevenfold, eightfold and 21%. Four more cases have no calculated rate. Nearly all the rates are of silanes and germanes, and none is of Mo, W, Ru, Rh or Ir, nor of an exchange between centres, a silylation, an addition to an oxo or a transfer of O.", "In 47 random cases with a rate, most of them small, a separate search from other random starts gave one over ten times higher in 1 (2%), by 300,000 times, and over ten times lower in 2.", "DFT refines only the potential's lowest saddle for a stage, unless that fails. "], "molecules": {"Ru(acac)2(CO)": {"spin": "singlet", "charges_e": ["Ru +0.49"], "dipole_D": 1.75, "symmetry_number": 2}, "SiH2Cl2": {"spin": "singlet", "reacting_bonds": ["Si–H 1.47 Å, order 0.94"], "charges_e": ["Si +0.35"], "dipole_D": 1.23, "symmetry_number": 2}, "RuH(SiHCl2)(acac)2(CO)": {"spin": "singlet", "reacting_bonds": ["Ru–Si 2.40 Å, order 0.69", "Ru–H 1.62 Å, order 0.51"], "charges_e": ["Ru +0.42"], "dipole_D": 5.07, "symmetry_number": 1}}, "the_parted_bond_in_the_product": "Si–H 1.67 Å, order 0.49", "reaction_enthalpy_at_298_K_kJ_mol": {"ωB97M-V": -88.9, "PW6B95-D3(BJ)": -80.1, "PBE0-D3(BJ)": -88.6, "r²SCAN-D4": -101.6, "range": "21.5 kJ/mol, 24% of their mean size", "signs": "agree"}, "of_which_zero_point_kJ_mol": 8.1, "reaction_entropy_at_298_K_J_mol_K": -175.8, "ωB97M-V_reaction_free_energy_at_1_bar_kJ_mol": {"100 °C": -22.5, "200 °C": -3.7, "300 °C": 15.0, "400 °C": 33.8}, "paths": [{"whole_spin": "singlet", "tries": 192, "path": "The lowest that one search found. A lower one may exist.", "another_search": "Those tries were in two searches, and the other's path is 5.5 powers of ten slower at 300 °C in ωB97M-V.", "stages": [{"repeated": "So it was repeated in ωB97X-V, which gave any structure and vibrations here.", "no_barrier": "On the potential the free reactants can fall together into the product with no barrier. ωB97X-V single points at 24 places on that approach, from +28 to -87 kJ/mol over those molecules in their lowest spins (with the zero of the first run), show none over 4 kJ/mol, though one between two of them wouldn't show, and that functional and basis tend to bind more than ωB97M-V does."}], "lowest_complexes_found": [{"what": "the reactants' complex", "enthalpy_over_the_free_reactants_at_298_K_kJ_mol": {"ωB97M-V": -56.5, "PW6B95-D3(BJ)": -46.3, "PBE0-D3(BJ)": -42.3, "r²SCAN-D4": -47.2, "range": "14.2 kJ/mol, 30% of their mean size", "signs": "agree"}, "entropy_at_298_K_J_mol_K": -165.8, "parting": ["Si–H 1.46 Å, order 0.95"], "forming": ["Ru–Si 3.52 Å, order 0.00", "Ru–H 3.45 Å, order 0.00"], "other_bonds_between_the_two": ["Ru–Cl 2.60 Å, order 0.27"], "charge_on_the_first_reactants_atoms_e": -0.07}]}], "rates": {"caution": "Some of these results are doubtful; see the notes after them.", "no_saddle": "The methods enter only by the reaction's free energy, so their agreement says nothing of the rate's error.", "°C": [100, 200, 300, 400], "log10_rate_constant_cm3_per_molecule_and_s": {"ωB97M-V": [-9.6, -9.5, -9.5, -9.5], "PW6B95-D3(BJ)": [-9.6, -9.5, -9.5, -9.7], "PBE0-D3(BJ)": [-9.6, -9.5, -9.5, -9.5], "r²SCAN-D4": [-9.6, -9.5, -9.5, -9.5], "range": [0.0, 0.0, 0.0, 0.2]}, "ωB97M-V_log10_chance_per_collision": [0.0, 0.0, 0.0, 0.0], "ωB97M-V_limited_at_300_°C_by": "the reactants' meeting, so this is only a ceiling, and the need to line up can make the real rate far lower", "notes_on_the_results": {"caution": ["The other search's path has a saddle, whose enthalpy in ωB97M-V is -3 kJ/mol over the free reactants, and gives a log10 rate constant of -15.0 at 300 °C. The path here may go through as narrow a pass, whose entropy its ceiling leaves out, so the real rate may be as low as that."]}}, "doubts": ["A single product has to lose its energy in collisions, so at a reactor's low pressure the rate can be far lower, or the product may fall apart in another way.", "Some of these results are doubtful; see the notes after them."], "notes_on_the_results": {"doubts": ["The other search's path has a saddle, whose enthalpy in ωB97M-V is -3 kJ/mol over the free reactants, and gives a log10 rate constant of -15.0 at 300 °C. The path here may go through as narrow a pass, whose entropy its ceiling leaves out, so the real rate may be as low as that.", "In the product the parted bond is only 0.20 Å longer than it was, so some of it remains, as a bridge or as in a σ complex."]}, "run_times": ["search over shapes, conformers and spins, with the learned potential OrbMol-v2, 2 runs (31 to 36 atoms): 160 to 290 s each on 16 vCPUs (AMD EPYC).", "ωB97X-D3(BJ) relaxations and vibrations, and single points in four functionals, in PySCF (31 atoms): 7,491 s on 16 vCPUs (Intel Xeon).", "search over shapes, conformers and spins, with the learned potential OrbMol-v2 (5 atoms): 13 s on 4 vCPUs (Intel Xeon).", "ωB97X-D3(BJ) relaxations and vibrations, and single points in four functionals, in PySCF (5 atoms): 66 s on 4 vCPUs (AMD EPYC).", "ωB97X-D3(BJ) relaxations and vibrations, and single points in four functionals, in PySCF (36 atoms): 11,590 s on 32 vCPUs (AMD EPYC).", "search for a reaction's path, with the learned potential OrbMol-v2, 2 runs (36 atoms): 1,322 to 1,873 s each on 16 vCPUs (AMD EPYC).", "ωB97X-D3(BJ) saddle search and vibrations, and single points in four functionals, in PySCF (36 atoms): 14,770 s on 32 vCPUs (AMD EPYC).", "ωB97X-V saddle search and vibrations, and single points in four functionals, in PySCF (36 atoms): 17,808 s on 32 vCPUs (AMD EPYC).", "ωB97X-D3(BJ) relaxation of a complex, its vibrations, and single points in four functionals, in PySCF, 2 runs (36 atoms): 12,045 to 12,645 s each on 32 vCPUs (AMD EPYC, Intel Xeon).", "ωB97X-D3(BJ) single points along a path, and a saddle search from its top, in PySCF (36 atoms): 58,316 s on 32 vCPUs (AMD EPYC).", "ωB97X-V single points along a path, in PySCF (36 atoms): 6,544 s on 32 vCPUs (AMD EPYC)."]}